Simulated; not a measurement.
{"formula": "LuSbI6", "space_group": "C2", "property": "Bader charges", "method": {"name": "r²SCAN+rVV10, with Bader's analysis of the density", "program": "our DFT code", "known_error": "In our tests on over 100 crystals, our DFT code's and VASP's mean charges of an element differed by 0.01 e in the median, and by about 0.3 e at most, in perchlorates, where our DFT code's match a calculation with all the electrons."}, "notes": ["A Bader charge is not an oxidation state: in a salt it's usually smaller, and in an alloy it also counts how the atoms share the space.", "Our own script averages the atoms' charges, and gives any maximum of the density on a bond between two like atoms of a non-metal or metalloid to those atoms.", "The values leave out spin–orbit coupling.", "The remaining notes are on the crystal's structure and ground state.", "The gap of a halide in r²SCAN+rVV10 is typically 25 to 35% too narrow, by our tests.", "With spin–orbit coupling a gap in r²SCAN+rVV10 is usually too narrow, so it needn't be nearer the real one than the gap without."], "values": {"mean_charges_e": {"Lu": 1.91, "Sb": 1.06, "I": -0.5}, "mean_basin_volumes_Å3": {"Lu": 15.2, "Sb": 22.7, "I": 48.4}}, "structure": {"cell": {"a": 7.424, "b": 12.857, "c": 7.347, "beta": 109.47}, "sites": [["Lu", "2a", 0, 0, 0], ["Sb", "2a", 0, 0.3333, 0], ["I", "4c", 0.24, 0.1635, 0.253], ["I", "4c", 0.2441, 0.9977, 0.7514], ["I", "4c", 0.2482, 0.8385, 0.2492]], "relaxed_in": "r²SCAN+rVV10", "starting_structure": "a guess, made by putting other elements into another crystal's structure, and relaxing or resizing it with learned potentials"}, "ground_state": {"method": "r²SCAN+rVV10", "program": "our DFT code", "energy_above_hull_meV_per_atom": 3, "magnetic_order": "none"}, "run_times": {"this_property": ["Our DFT code, r²SCAN+rVV10 single point with Bader charges (8 atoms, 5×5×5 k-mesh): 1.7 min on 4 vCPUs (Intel Xeon)."]}}